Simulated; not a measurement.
{"formula": "Ra4LaIr3O12", "space_group": "C2/m", "property": "Bader charges", "method": {"name": "r²SCAN, with Bader's analysis of the density", "program": "our DFT code", "known_error": "In our tests on over 100 crystals, our DFT code's and VASP's mean charges of an element differed by 0.01 e in the median, and by about 0.3 e at most, in perchlorates, where our DFT code's match a calculation with all the electrons."}, "notes": ["Sites are numbered by element in the order of the structure's list, and are given only where an element's atoms differ by 0.05 e or more.", "A Bader charge is not an oxidation state: in a salt it's usually smaller, and in an alloy it also counts how the atoms share the space.", "Our own script averages the atoms' charges, and gives any maximum of the density on a bond between two like atoms of a non-metal or metalloid to those atoms.", "The values leave out spin–orbit coupling.", "The remaining notes are on the crystal's structure and ground state.", "Nearly all the compounds of Ra from which the hull is built are copies of like elements' compounds, so a missing competing phase is likelier than usual.", "The ground state's two gaps alone don't show whether spin–orbit coupling has inverted the bands.", "The magnetic orders were compared without spin–orbit coupling, which is strong on Ir, and can change which is lowest.", "r²SCAN can choose the wrong magnetic order, or give one to a crystal that really has none."], "caution": "The crystal's structure or ground state is in some doubt; see the notes after the results.", "values": {"mean_charges_e": {"Ra": 1.66, "La": 2.07, "Ir": 1.74, "O": -1.16}, "charges_of_unlike_sites_e": {"Ir1": 1.6, "Ir2": 1.81, "O1": -1.19, "O2": -1.1, "O3": -1.21, "O4": -1.12}, "mean_basin_volumes_Å3": {"Ra": 26.5, "La": 17.2, "Ir": 11.5, "O": 13.3}}, "structure": {"cell": {"a": 10.399, "b": 6.089, "c": 10.602, "beta": 109.31}, "sites": [["Ra", "4i", 0.1295, 0, 0.3904], ["Ra", "4i", 0.2843, 0, 0.8516], ["La", "2a", 0, 0, 0], ["Ir", "2d", 0, 0.5, 0.5], ["Ir", "4i", 0.4173, 0, 0.2475], ["O", "4i", 0.2286, 0, 0.1378], ["O", "4i", 0.3881, 0, 0.6243], ["O", "8j", 0.044, 0.2693, 0.863], ["O", "8j", 0.1133, 0.2648, 0.6243]], "relaxed_in": "r²SCAN", "starting_structure": "a guess, made by putting other elements into another crystal's structure, with its cell estimated from like compounds, by learned potentials and a fit to DFT's volumes"}, "ground_state": {"method": "r²SCAN", "program": "our DFT code", "energy_above_hull_meV_per_atom": 0, "magnetic_order": "antiferromagnetic"}, "notes_on_the_results": {"notes": ["The remaining notes are on the crystal's structure and ground state.", "Against the structure on which the magnetic orders were first compared, the lowest one's relaxation strains the crystal by up to 1.0% and shifts atoms by up to 0.08 Å.", "Without a U, the gap in r²SCAN of a compound with moments on an open d shell can be several times too narrow."]}, "run_times": {"this_property": ["Our DFT code, r²SCAN single point with Bader charges (20 atoms, 256 k-points, spin-polarised): 5.3 min on 16 vCPUs (Intel Xeon)."]}}